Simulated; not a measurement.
{"formula": "Y5O4(SeO3)2Br3", "space_group": "C2/m", "property": "effective masses", "method": {"name": "r²SCAN without spin–orbit coupling or phonons, as the bare bands' conductivity masses, averaged over each edge's carriers at 300 K", "program": "The DFT code and BoltzTraP2 26.3.1", "known_error": "We have no test on bands as narrow as its holes', whose masses depend strongly on the functional, and whose real carriers often hop as small polarons, while in our tests the electrons' masses of 12 semiconductors were 8% off HSE06's."}, "notes": ["A carrier's mass is the harmonic mean over directions.", "The distance to the next band is the least at one k-point, among the states within 0.1 eV of the edge.", "Coordinates of k are in the reciprocal axes of the conventional cell.", "The remaining notes are on the crystal's structure and ground state.", "The gap in r²SCAN is typically 20 to 30% too narrow, by our tests."], "caution": "Some of these results are doubtful; see the notes after them.", "structure": {"cell": {"a": 12.211, "b": 5.462, "c": 10.062, "beta": 88.6}, "sites": [["Y", "2a", 0, 0, 0], ["Y", "4i", 0.29, 0, 0.9009], ["Y", "4i", 0.3953, 0, 0.2268], ["Se", "4i", 0.0855, 0, 0.3052], ["Br", "2d", 0, 0.5, 0.5], ["Br", "4i", 0.1785, 0, 0.6401], ["O", "4i", 0.2181, 0, 0.2642], ["O", "8j", 0.0492, 0.2377, 0.1986], ["O", "8j", 0.1454, 0.253, 0.9426]], "relaxed_in": "r²SCAN", "starting_structure": "a guess, made by putting other elements into another crystal's structure, and relaxing or resizing it with learned potentials"}, "values": {"electron_mass_mₑ": 1.7, "electron_masses_by_direction_mₑ": {"along b": 0.84, "at 3° from the normal to the ab plane": 1.8, "at 3° from a": 19}, "electron_density_of_states_mass_mₑ": 3.3, "effective_density_of_conduction_states_at_300_K_per_cm3": 1.5e+20, "conduction_bottom_at": "near k = (0.11, 0.52, −0.47)", "distance_to_the_next_conduction_band_eV": 0.21, "hole_mass_mₑ": 7.2, "hole_masses_by_direction_mₑ": {"at 8° from a": 5.3, "along b": 5.7, "at 8° from the normal to the ab plane": 20}, "hole_density_of_states_mass_mₑ": 9.9, "effective_density_of_valence_states_at_300_K_per_cm3": 7.8e+20, "valence_top_at": "zone-boundary point k = (0.5, 0.5, 0.5)", "distance_to_the_next_valence_band_eV": 0.0}, "ground_state": {"method": "r²SCAN", "program": "dft", "energy_above_hull_meV_per_atom": 0, "magnetic_order": "none"}, "notes_on_the_results": {"notes": ["With spin–orbit coupling the valence top is at Γ, so the holes' masses may differ from these."]}, "run_times": {"this_property": ["r²SCAN single point with band energies, 5 runs (20 atoms, 30 k-points): from 6 s (bands at 50 k-points) to 45 s (bands at 320 k-points) on 16 vCPUs, summing to 2.1 min.", "r²SCAN single point with band energies (20 atoms, 30 k-points, bands at 1 k-point): 7 s on 4 vCPUs (AMD EPYC).", "BoltzTraP2, band interpolation and Boltzmann transport (20 atoms, 8 bands, 547 irreducible k-points): 7 s on 4 vCPUs (AMD EPYC).", "Together these used 35 vCPU-minutes."]}}